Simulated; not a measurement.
{"material": "Fm-3m ScAs(100) on P4/mbm RbAlF₄(001)", "family": "metals on semiconductors and insulators", "design": {"substrate": "RbAlF4", "film": "ScAs", "fit": 1}, "method": "One abrupt interface between two stoichiometric slabs in vacuum, at 0 K, with the film strained to the substrate. Indices are on the axes of each space group's standard setting. Each crystal was relaxed beforehand in r²SCAN+rVV10 in VASP. The learned potential PET-MAD ranked its faces and endings, and with D3 chose the arrangement, and but for magnetic metals and some other magnets set the film's thinning and inner displacements and each slab's far face, which DFT holds as they are. r²SCAN+rVV10 in our DFT code (PAW, 480 eV, dipole correction) relaxed up to 6 Å on each side of the interface, and the same atoms of each slab alone, for up to three pairs of endings. The values are those of the pair with the highest work of separation less the cost of its two cuts, which is the potential's less what the bare slabs gain in DFT. Band edges are those of the unstrained bulk crystals in HSE06, plus any spin–orbit shift from r²SCAN in VASP, lined up by the atoms' potentials in each slab's middle, and followed to the interface along any field there.", "check_against_measurements": {"summary": "The barriers were compared with published measurements on 249 pairs, whatever face was measured and with a pair's two barriers related by its measured gap, and were 0.45 eV off for electrons and 0.53 for holes (root mean square), with the largest misses on wide gaps. Their differences between two substrates under one metal beat predicting none, though for electrons only narrowly without the gaps of over 5 eV, but those between two metals on one substrate didn't: they were 0.44 eV off against 0.38, though 70% of those measured at 0.2 eV or more had the right sign. The works were compared with those of 62 pairs, mostly from liquid drops on ceramics or glass and then raised by 28% (the median by which the solid metals' calculated surface energies exceed their liquids' measured surface tensions), and were 0.76 J/m² too high on average, most of all on nitrides, SiC and diamond, and their differences were worse than predicting none (1.04 against 0.54 J/m²). The dipole is unchecked. Where two metals' barriers were calculated to differ by 0.65 eV or more, the measured difference was typically a third of that, so a ranking of metals is the calculation's, and may not hold in real contacts. The 25 electron barriers that were calculated at 0.6 eV or less, with 1.5 eV or more for holes, were 0.5 eV too low on average. About a fifth of the library was added after this comparison: most of its magnets, ordered alloys and semimetals, every crystal of over 24 atoms, and those with Pr, Nd or a noble gas. Eleven electron barriers with those metals, seven of them Cr's, were then 0.77 eV off, or 0.43 without Cr on BN, which was 2.2 eV too low. Three more were stopped unfinished.", "properties": {"electron barrier": {"bar": "missed, with an error in a change of substrate of 0.63 eV, against a bar of 0.40 and 1.31 for predicting no change", "least_change_taken_as_resolved": "0.65 eV"}, "hole barrier": {"bar": "missed, with an error in a change of substrate of 0.80 eV, against a bar of 0.40 and 1.71 for predicting no change", "least_change_taken_as_resolved": "0.8 eV"}}, "failed": {"a barrier's change between two metals on one substrate": "an error of 0.44 eV, against a bar of 0.40 and 0.38 for predicting no change", "work of separation": "an error in a change of 1.04 J/m², against a bar of 0.45 and 0.54 for predicting no change"}}, "known_limit": "Against measurements of liquid metals on crystals with a gap, this method's works of separation did worse than predicting no change. They are those of ideal, clean faces, and can be many times the measured ones, above all on diamond, SiC and nitrides.", "warnings": ["Nothing tests how far the two crystals would react in time, or whether this interface could be grown. Other faces, endings or oxygen contents can give very different values."], "caution": "Some of these results are doubtful; see the notes after them.", "substrate": {"formula": "RbAlF4", "space_group": "P4/mbm", "lattice_lengths_A": [5.074, 5.074, 6.233], "face": "(001)", "cells_in_the_ending": 1, "outer_planes_before_relaxing": "Rb, F₂ at 1.4 Å (the cut goes through a plane of Rb₂, and leaves it partly filled, with Rb)", "on_the_relaxed_bare_face": "each element's outermost atom lies at a depth of 0.0 Å for Rb, 0.8 Å for F and 2.6 Å for Al", "hse06_gap_eV": 9.66, "r2scan_rvv10_gap_without_spin_orbit_coupling_eV": 8.23, "spin_orbit_coupling_included": true, "bare_ionisation_energy_eV": 7.4, "bare_electron_affinity_eV": -2.26}, "film": {"formula": "ScAs", "space_group": "Fm-3m", "lattice_lengths_A": [5.47, 5.47, 5.47], "face": "(100)", "cells_in_the_ending": 1, "outer_planes_before_relaxing": "ScAs, ScAs at 2.7 Å", "on_the_relaxed_bare_face": "each element's outermost atom lies at a depth of 0.0 Å for As and 0.2 Å for Sc", "note": "The lattice lengths are the unstrained crystal's, and the bare levels the strained film's.", "bare_work_function_eV": 4.35}, "fit": "9 cells of ScAs(100) on 5 of RbAlF₄(001), with [01-1] along [120], in 128.8 Å² and 270 atoms; the film is strained by −2.2% and −2.2% in the plane and +1.1% along its normal", "values": {"electron_barrier_eV": 6.33, "hole_barrier_eV": 3.33, "work_of_separation_J_per_m2": 0.14, "shortest_distance_across_A": 3.64, "interface_dipole_eV": 0.29}, "standard_errors": {}, "definitions": {"electron_barrier_eV": "The substrate's conduction edge less the Fermi level.", "hole_barrier_eV": "The Fermi level less the substrate's valence edge.", "work_of_separation_J_per_m2": "The energy to part the interface into two relaxed slabs, with the film still strained.", "shortest_distance_across_A": "The shortest distance between an atom of the substrate and one of the film.", "interface_dipole_eV": "How far joining raises the film's levels against the substrate's, from where a common vacuum level puts them."}, "search": ["the learned potential PET-MAD, with D3's dispersion, relaxed 32 placings, and has a work of separation of 0.21 J/m² for this one", "RbAlF₄ ends, before relaxing and in one cell of its face, in Rb, F₂ at 1.4 Å (the cut goes through a plane of Rb₂, and leaves it partly filled, with Rb)", "ScAs ends, before relaxing and in one cell of its face, in ScAs, ScAs at 2.7 Å"], "other_endings": [], "bonding": "shortest distance across 3.64 Å (As–Rb, the film's atom first); contacts within 1.17 times their covalent radii and 0.7 Å of both atoms' shortest: As–Rb 3.1 per nm² at 3.64–3.67 Å, Sc–Rb 6.2 per nm² at 3.64–4.37 Å", "structure": {"cell_A": [[5.074, 10.149, 0.0], [-10.149, 5.074, 0.0], [0.0, 0.0, 46.08]], "symbols": "Rb F F Al Al F F F F F F Rb Rb F F Al Al F F F F F F Rb Rb F F Al Al F F F F F F Rb Rb F F Al Al F F F F F F Rb Rb F F Al Al F F F F F F Rb Rb F F Al Al F F F F F F Rb Rb F F Al Al F F F F F F Rb Rb F F Al Al F F F F F F Rb Rb F F Al Al F F F F F F Rb Rb F F Al Al F F F F F F Rb Rb F F Al Al F F F F F F Rb Rb F F Al Al F F F F F F Rb Rb F F Al Al F F F F F F Rb Rb F F Al Al F F F F F F Rb Rb F F Al Al F F F F F F Rb Sc As Sc As Sc As Sc As Sc As Sc As Sc As Sc As Sc As Sc As Sc As Sc As Sc As Sc As Sc As Sc As Sc As Sc As Sc As Sc As Sc As Sc As Sc As Sc As Sc As Sc As Sc As Sc As Sc As Sc As Sc As Sc As Sc As Sc As Sc As Sc As Sc As Sc As Sc As Sc As Sc As Sc As Sc As Sc As Sc As", "substrate_atoms": 180, "positions_from_the_learned_potential_A": [[-5.08, 7.61, 6.94], [-5.08, 5.07, 7.74], [-2.54, 7.61, 7.74], [-5.08, 5.07, 9.5], [-2.54, 7.61, 9.5], [-1.02, 6.59, 9.5], [-4.07, 8.63, 9.5], [-1.51, 9.12, 9.51], [-3.58, 6.1, 9.5], [-5.08, 5.08, 11.27], [-2.54, 7.61, 11.27], [-5.07, 7.61, 12.65], [-2.54, 5.07, 12.65], [-5.07, 5.07, 14.01], [-2.54, 7.61, 14.01], [-5.07, 5.07, 15.77], [-2.54, 7.61, 15.77], [-1.02, 6.59, 15.77], [-4.05, 8.63, 15.77], [-1.52, 9.13, 15.77], [-3.56, 6.1, 15.77], [-5.07, 5.07, 17.53], [-2.54, 7.61, 17.53], [-5.07, 7.61, 18.89], [-2.54, 5.07, 18.89], [-5.09, 5.08, 20.23], [-2.53, 7.62, 20.23], [-5.07, 5.07, 22.0], [-2.53, 7.6, 22.0], [-1.02, 6.58, 21.97], [-4.04, 8.64, 21.98], [-1.52, 9.13, 22.0], [-3.55, 6.08, 21.96], [-5.04, 5.07, 23.76], [-2.53, 7.59, 23.76], [-2.53, 5.07, 24.66], [-5.08, 12.68, 6.94], [-5.08, 10.14, 7.74], [-2.54, 12.69, 7.74], [-5.08, 10.15, 9.5], [-2.54, 12.69, 9.5], [-1.02, 11.67, 9.5], [-4.07, 13.7, 9.5], [-6.59, 4.04, 9.51], [-3.58, 11.18, 9.5], [-5.08, 10.15, 11.27], [-2.54, 12.68, 11.27], [-5.07, 12.69, 12.65], [-2.54, 10.15, 12.65], [-5.07, 10.15, 14.01], [-2.54, 12.69, 14.01], [-5.07, 10.15, 15.77], [-2.54, 12.69, 15.77], [-1.02, 11.66, 15.77], [-4.05, 13.71, 15.77], [-6.59, 4.05, 15.77], [-3.56, 11.17, 15.77], [-5.07, 10.15, 17.53], [-2.54, 12.69, 17.53], [-5.07, 12.69, 18.89], [-2.54, 10.15, 18.89], [-5.08, 10.14, 20.23], [-2.53, 12.68, 20.23], [-5.07, 10.14, 22.01], [-2.54, 12.68, 22.01], [-1.03, 11.64, 21.99], [-4.04, 13.71, 21.97], [-6.59, 4.05, 22.0], [-3.55, 11.16, 21.98], [-5.07, 10.14, 23.77], [-2.55, 12.68, 23.77], [-2.53, 10.13, 24.57], [-0.01, 2.53, 6.94], [5.06, 10.14, 7.74], [-7.62, 7.61, 7.74], [5.07, 10.15, 9.5], [-7.62, 7.61, 9.5], [-6.1, 6.59, 9.5], [1.01, 3.55, 9.5], [-6.59, 9.12, 9.51], [-8.65, 6.1, 9.5], [-0.0, 0.0, 11.27], [-7.62, 7.61, 11.27], [0.0, 2.54, 12.65], [-7.61, 5.07, 12.65], [0.0, 0.0, 14.01], [-7.61, 7.61, 14.01], [0.0, 0.0, 15.77], [-7.61, 7.61, 15.77], [-6.1, 6.59, 15.77], [1.02, 3.56, 15.77], [-6.59, 9.13, 15.77], [-8.63, 6.1, 15.77], [0.0, 0.0, 17.53], [-7.61, 7.61, 17.53], [0.0, 2.54, 18.89], [-7.61, 5.07, 18.89], [-0.01, 0.01, 20.24], [-7.61, 7.6, 20.23], [-5.08, 15.22, 22.01], [-7.61, 7.6, 22.01], [-6.11, 6.57, 21.99], [1.03, 3.56, 21.97], [-6.6, 9.12, 21.99], [-8.63, 6.08, 21.99], [-5.06, 15.2, 23.77], [-7.62, 7.61, 23.77], [-7.58, 5.07, 24.58], [-0.01, 7.61, 6.94], [-0.01, 5.07, 7.74], [2.53, 7.61, 7.74], [-0.01, 5.07, 9.5], [2.53, 7.61, 9.5], [-6.1, 11.67, 9.5], [1.01, 8.63, 9.5], [3.56, 9.12, 9.51], [1.5, 6.1, 9.5], [-0.0, 5.08, 11.27], [2.53, 7.61, 11.27], [0.0, 7.61, 12.65], [2.54, 5.07, 12.65], [0.0, 5.07, 14.01], [2.54, 7.61, 14.01], [0.0, 5.07, 15.77], [2.54, 7.61, 15.77], [-6.1, 11.66, 15.77], [1.02, 8.63, 15.77], [3.56, 9.13, 15.77], [1.52, 6.1, 15.77], [0.0, 5.07, 17.53], [2.54, 7.61, 17.53], [0.0, 7.61, 18.89], [2.54, 5.07, 18.89], [-0.0, 5.06, 20.23], [2.54, 7.61, 20.23], [-0.0, 5.07, 22.0], [2.54, 7.6, 22.01], [-6.11, 11.64, 21.99], [1.03, 8.63, 21.97], [3.56, 9.12, 22.0], [1.52, 6.08, 21.98], [-0.01, 5.06, 23.76], [2.53, 7.61, 23.77], [2.53, 5.07, 24.58], [-0.01, 12.68, 6.94], [-0.01, 10.14, 7.74], [-2.54, 2.54, 7.74], [-0.01, 10.15, 9.5], [-2.54, 2.54, 9.5], [-1.02, 1.52, 9.5], [-4.07, 3.55, 9.5], [-1.51, 4.04, 9.51], [1.5, 11.18, 9.5], [-0.0, 10.15, 11.27], [-2.54, 2.53, 11.27], [-0.0, 12.69, 12.65], [2.54, 10.15, 12.65], [0.0, 10.15, 14.01], [-2.54, 2.54, 14.01], [0.0, 10.15, 15.77], [-2.54, 2.54, 15.77], [-1.02, 1.52, 15.77], [-4.05, 3.56, 15.77], [-1.52, 4.05, 15.77], [1.52, 11.17, 15.77], [0.0, 10.15, 17.53], [-2.54, 2.54, 17.53], [-0.0, 12.69, 18.89], [2.54, 10.15, 18.89], [-0.01, 10.15, 20.24], [-2.52, 2.52, 20.23], [0.0, 10.14, 22.01], [-2.54, 2.53, 22.0], [-1.04, 1.49, 22.01], [-4.05, 3.56, 21.94], [-1.53, 4.05, 21.99], [1.52, 11.16, 21.98], [0.01, 10.14, 23.77], [-2.58, 2.55, 23.76], [2.55, 10.16, 24.58], [2.56, 6.69, 38.94], [-5.05, 12.61, 39.14], [-5.05, 12.61, 36.3], [2.56, 6.69, 36.28], [2.56, 6.69, 33.54], [-5.05, 12.61, 33.54], [-5.05, 12.61, 30.78], [2.56, 6.69, 30.81], [2.56, 6.7, 28.17], [-5.05, 12.62, 27.92], [4.25, 10.07, 38.94], [-8.43, 5.84, 39.14], [-8.43, 5.84, 36.3], [4.25, 10.07, 36.28], [4.26, 10.07, 33.54], [-8.43, 5.84, 33.54], [-8.43, 5.84, 30.79], [4.25, 10.07, 30.81], [4.26, 10.08, 28.17], [-8.43, 5.84, 27.97], [0.87, 3.31, 38.94], [-6.74, 9.23, 39.14], [-6.74, 9.23, 36.3], [0.87, 3.3, 36.28], [0.87, 3.3, 33.54], [-6.74, 9.22, 33.54], [-6.75, 9.22, 30.79], [0.86, 3.31, 30.8], [0.86, 3.3, 28.15], [-6.75, 9.23, 27.96], [-4.21, 10.07, 38.94], [-1.67, 10.92, 39.14], [-1.66, 10.92, 36.3], [-4.21, 10.07, 36.28], [-4.2, 10.07, 33.54], [-1.67, 10.91, 33.54], [-1.67, 10.91, 30.79], [-4.21, 10.07, 30.81], [-4.22, 10.08, 28.17], [-1.67, 10.91, 27.97], [-2.51, 13.46, 38.94], [-5.05, 4.15, 39.14], [-5.05, 4.15, 36.3], [-2.51, 13.45, 36.28], [-2.51, 13.45, 33.54], [-5.05, 4.15, 33.54], [-5.05, 4.15, 30.78], [-2.51, 13.45, 30.81], [-2.52, 13.45, 28.17], [-5.06, 4.16, 27.91], [-5.9, 6.69, 38.94], [-3.36, 7.53, 39.14], [-3.36, 7.53, 36.3], [-5.9, 6.69, 36.28], [-5.89, 6.69, 33.54], [-3.36, 7.53, 33.54], [-3.36, 7.54, 30.78], [-5.89, 6.69, 30.8], [-5.89, 6.7, 28.15], [-3.36, 7.54, 27.91], [-0.82, 8.38, 38.94], [1.72, 9.23, 39.14], [1.72, 9.23, 36.3], [-0.82, 8.38, 36.28], [-0.82, 8.38, 33.54], [1.72, 9.22, 33.54], [1.71, 9.23, 30.79], [-0.82, 8.38, 30.8], [-0.82, 8.38, 28.14], [1.72, 9.24, 27.96], [0.87, 11.76, 38.94], [-1.67, 2.46, 39.14], [-1.66, 2.46, 36.3], [0.87, 11.76, 36.28], [0.87, 11.76, 33.54], [-1.67, 2.46, 33.54], [-1.67, 2.46, 30.78], [0.87, 11.77, 30.8], [0.86, 11.78, 28.15], [-1.67, 2.46, 27.91], [-2.51, 5.0, 38.94], [0.02, 5.84, 39.14], [0.03, 5.84, 36.3], [-2.51, 5.0, 36.28], [-2.51, 4.99, 33.54], [0.03, 5.84, 33.54], [0.03, 5.84, 30.78], [-2.51, 5.0, 30.82], [-2.52, 5.0, 28.2], [0.03, 5.84, 27.91]], "relaxed_positions_A": [[-5.08, 7.61, 6.94], [-5.08, 5.07, 7.74], [-2.54, 7.61, 7.74], [-5.08, 5.07, 9.5], [-2.54, 7.61, 9.5], [-1.02, 6.59, 9.5], [-4.07, 8.63, 9.5], [-1.51, 9.12, 9.51], [-3.58, 6.1, 9.5], [-5.08, 5.08, 11.27], [-2.54, 7.61, 11.27], [-5.07, 7.61, 12.65], [-2.54, 5.07, 12.65], [-5.07, 5.07, 14.01], [-2.54, 7.61, 14.01], [-5.07, 5.07, 15.77], [-2.54, 7.61, 15.77], [-1.02, 6.59, 15.77], [-4.05, 8.63, 15.77], [-1.52, 9.13, 15.77], [-3.56, 6.1, 15.77], [-5.07, 5.07, 17.53], [-2.54, 7.61, 17.53], [-5.07, 7.61, 18.89], [-2.54, 5.07, 18.89], [-5.09, 5.09, 20.24], [-2.54, 7.61, 20.24], [-5.07, 5.07, 22.0], [-2.53, 7.61, 22.0], [-1.03, 6.58, 21.98], [-4.04, 8.64, 21.99], [-1.52, 9.13, 22.0], [-3.55, 6.08, 21.99], [-5.05, 5.06, 23.76], [-2.53, 7.6, 23.76], [-2.53, 5.08, 24.57], [-5.08, 12.68, 6.94], [-5.08, 10.14, 7.74], [-2.54, 12.69, 7.74], [-5.08, 10.15, 9.5], [-2.54, 12.69, 9.5], [-1.02, 11.67, 9.5], [-4.07, 13.7, 9.5], [-6.59, 4.04, 9.51], [-3.58, 11.18, 9.5], [-5.08, 10.15, 11.27], [-2.54, 12.68, 11.27], [-5.07, 12.69, 12.65], [-2.54, 10.15, 12.65], [-5.07, 10.15, 14.01], [-2.54, 12.69, 14.01], [-5.07, 10.15, 15.77], [-2.54, 12.69, 15.77], [-1.02, 11.66, 15.77], [-4.05, 13.71, 15.77], [-6.59, 4.05, 15.77], [-3.56, 11.17, 15.77], [-5.07, 10.15, 17.53], [-2.54, 12.69, 17.53], [-5.07, 12.69, 18.89], [-2.54, 10.15, 18.89], [-5.08, 10.15, 20.25], [-2.53, 12.68, 20.24], [-5.07, 10.14, 22.01], [-2.54, 12.68, 22.01], [-1.03, 11.65, 22.0], [-4.04, 13.72, 21.98], [-6.6, 4.06, 22.0], [-3.55, 11.16, 22.0], [-5.07, 10.14, 23.77], [-2.54, 12.69, 23.77], [-2.53, 10.14, 24.53], [-0.01, 2.53, 6.94], [5.06, 10.14, 7.74], [-7.62, 7.61, 7.74], [5.07, 10.15, 9.5], [-7.62, 7.61, 9.5], [-6.1, 6.59, 9.5], [1.01, 3.55, 9.5], [-6.59, 9.12, 9.51], [-8.65, 6.1, 9.5], [-0.0, 0.0, 11.27], [-7.62, 7.61, 11.27], [0.0, 2.54, 12.65], [-7.61, 5.07, 12.65], [0.0, 0.0, 14.01], [-7.61, 7.61, 14.01], [0.0, 0.0, 15.77], [-7.61, 7.61, 15.77], [-6.1, 6.59, 15.77], [1.02, 3.56, 15.77], [-6.59, 9.13, 15.77], [-8.63, 6.1, 15.77], [0.0, 0.0, 17.53], [-7.61, 7.61, 17.53], [0.0, 2.54, 18.89], [-7.61, 5.07, 18.89], [-0.01, 0.01, 20.25], [-7.6, 7.6, 20.25], [-5.08, 15.22, 22.01], [-7.61, 7.61, 22.01], [-6.11, 6.58, 22.01], [1.03, 3.56, 21.98], [-6.6, 9.13, 22.0], [-8.63, 6.08, 22.0], [-5.06, 15.21, 23.78], [-7.62, 7.61, 23.77], [-7.59, 5.08, 24.53], [-0.01, 7.61, 6.94], [-0.01, 5.07, 7.74], [2.53, 7.61, 7.74], [-0.01, 5.07, 9.5], [2.53, 7.61, 9.5], [-6.1, 11.67, 9.5], [1.01, 8.63, 9.5], [3.56, 9.12, 9.51], [1.5, 6.1, 9.5], [-0.0, 5.08, 11.27], [2.53, 7.61, 11.27], [0.0, 7.61, 12.65], [2.54, 5.07, 12.65], [0.0, 5.07, 14.01], [2.54, 7.61, 14.01], [0.0, 5.07, 15.77], [2.54, 7.61, 15.77], [-6.1, 11.66, 15.77], [1.02, 8.63, 15.77], [3.56, 9.13, 15.77], [1.52, 6.1, 15.77], [0.0, 5.07, 17.53], [2.54, 7.61, 17.53], [0.0, 7.61, 18.89], [2.54, 5.07, 18.89], [-0.0, 5.07, 20.24], [2.55, 7.61, 20.24], [-0.0, 5.07, 22.0], [2.54, 7.61, 22.01], [-6.11, 11.65, 22.01], [1.03, 8.64, 21.98], [3.55, 9.13, 22.01], [1.52, 6.08, 21.99], [-0.01, 5.07, 23.76], [2.52, 7.61, 23.77], [2.53, 5.07, 24.53], [-0.01, 12.68, 6.94], [-0.01, 10.14, 7.74], [-2.54, 2.54, 7.74], [-0.01, 10.15, 9.5], [-2.54, 2.54, 9.5], [-1.02, 1.52, 9.5], [-4.07, 3.55, 9.5], [-1.51, 4.04, 9.51], [1.5, 11.18, 9.5], [-0.0, 10.15, 11.27], [-2.54, 2.53, 11.27], [0.0, 12.69, 12.65], [2.54, 10.15, 12.65], [0.0, 10.15, 14.01], [-2.54, 2.54, 14.01], [0.0, 10.15, 15.77], [-2.54, 2.54, 15.77], [-1.02, 1.52, 15.77], [-4.05, 3.56, 15.77], [-1.52, 4.05, 15.77], [1.52, 11.17, 15.77], [0.0, 10.15, 17.53], [-2.54, 2.54, 17.53], [0.0, 12.69, 18.89], [2.54, 10.15, 18.89], [-0.01, 10.15, 20.24], [-2.52, 2.52, 20.24], [0.0, 10.14, 22.0], [-2.54, 2.54, 22.0], [-1.04, 1.5, 22.02], [-4.05, 3.56, 21.95], [-1.53, 4.06, 22.0], [1.52, 11.16, 21.99], [0.01, 10.14, 23.77], [-2.57, 2.55, 23.76], [2.54, 10.16, 24.53], [2.56, 6.7, 38.96], [-5.05, 12.61, 39.16], [-5.05, 12.61, 36.32], [2.56, 6.69, 36.3], [2.56, 6.69, 33.56], [-5.05, 12.61, 33.56], [-5.05, 12.61, 30.79], [2.56, 6.69, 30.84], [2.56, 6.7, 28.18], [-5.05, 12.61, 27.95], [4.25, 10.08, 38.96], [-8.44, 5.85, 39.16], [-8.43, 5.85, 36.32], [4.25, 10.08, 36.3], [4.25, 10.07, 33.56], [-8.44, 5.85, 33.56], [-8.43, 5.85, 30.8], [4.25, 10.07, 30.84], [4.26, 10.07, 28.18], [-8.43, 5.84, 27.99], [0.86, 3.31, 38.96], [-6.74, 9.23, 39.16], [-6.74, 9.23, 36.32], [0.87, 3.31, 36.3], [0.87, 3.31, 33.56], [-6.74, 9.23, 33.56], [-6.75, 9.23, 30.8], [0.87, 3.31, 30.83], [0.86, 3.3, 28.16], [-6.75, 9.23, 27.99], [-4.21, 10.08, 38.96], [-1.67, 10.92, 39.16], [-1.67, 10.92, 36.32], [-4.21, 10.08, 36.3], [-4.21, 10.07, 33.56], [-1.67, 10.92, 33.56], [-1.67, 10.92, 30.8], [-4.21, 10.07, 30.84], [-4.22, 10.07, 28.18], [-1.67, 10.91, 27.99], [-2.52, 13.46, 38.96], [-5.05, 4.16, 39.16], [-5.05, 4.16, 36.32], [-2.52, 13.46, 36.3], [-2.51, 13.46, 33.56], [-5.05, 4.15, 33.56], [-5.06, 4.15, 30.79], [-2.51, 13.46, 30.84], [-2.51, 13.45, 28.18], [-5.05, 4.16, 27.96], [-5.9, 6.7, 38.96], [-3.36, 7.54, 39.16], [-3.36, 7.54, 36.32], [-5.9, 6.69, 36.3], [-5.9, 6.69, 33.56], [-3.36, 7.54, 33.56], [-3.36, 7.54, 30.79], [-5.9, 6.69, 30.83], [-5.89, 6.7, 28.16], [-3.35, 7.54, 27.96], [-0.83, 8.39, 38.96], [1.71, 9.23, 39.16], [1.71, 9.23, 36.32], [-0.83, 8.38, 36.3], [-0.82, 8.38, 33.56], [1.71, 9.23, 33.56], [1.71, 9.23, 30.8], [-0.82, 8.38, 30.83], [-0.82, 8.37, 28.15], [1.72, 9.24, 27.99], [0.86, 11.77, 38.96], [-1.67, 2.47, 39.16], [-1.67, 2.47, 36.32], [0.87, 11.77, 36.3], [0.87, 11.77, 33.56], [-1.67, 2.46, 33.56], [-1.67, 2.46, 30.79], [0.87, 11.77, 30.83], [0.86, 11.77, 28.16], [-1.68, 2.46, 27.96], [-2.52, 5.0, 38.96], [0.02, 5.85, 39.16], [0.02, 5.85, 36.32], [-2.52, 5.0, 36.3], [-2.51, 5.0, 33.56], [0.02, 5.85, 33.56], [0.02, 5.84, 30.79], [-2.51, 5.0, 30.85], [-2.51, 5.0, 28.21], [0.02, 5.84, 27.96]], "largest_force_eV_per_A": 0.061}, "notes_on_the_results": {"warnings": ["RbAlF₄'s bare levels, and so the dipole, are those of its partly filled plane, and may be far from a real surface's. So may the line-up, where the crystals hardly bond.", "ScAs has few states at its Fermi level, which its faces, strain or doping can therefore move, and it's calculated without spin–orbit coupling."]}, "run_times": ["structure search with the learned potential PET-MAD and D3 (270 atoms): 463 s on 16 vCPUs (Intel Xeon).", "r²SCAN+rVV10 potentials and edges of a bulk crystal in our DFT code (12 atoms): 7 s on 16 vCPUs (AMD EPYC).", "HSE06 band edges of a bulk crystal in our DFT code (12 atoms): 9 s on 16 vCPUs (AMD EPYC).", "r²SCAN+rVV10 relaxation of a slab in our DFT code, 3 runs (90 to 270 atoms): 91 to 939 s each on 16 vCPUs (AMD EPYC).", "r²SCAN+rVV10 single point of a slab in our DFT code (270 atoms): 818 s on 60 vCPUs (Intel Xeon).", "r²SCAN+rVV10 single point of a slab in our DFT code, 2 runs (90 to 180 atoms): 162 to 228 s each on 16 vCPUs (AMD EPYC)."]}